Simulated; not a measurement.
{"series": "Competing phases: a (001) superlattice of perovskite SrTiO₃ and CaTiO₃, stress-free", "what_changes": "the number of planes of each", "about": "These values are gathered from the members' own records, and the series may have further members that aren't given here. A pair of members is compared in the methods that have both. The methods disagree on it if two put it in opposite orders, each by more than any stated margin, and it's otherwise too close to tell if one is within that margin. Signs are counted likewise. A percentage is null where the mean size is within the margin. Agreement between methods doesn't show that they're right.", "quantities": [{"quantity": "its energy over the compounds into which it could split, in meV per formula unit", "methods_and_checks": ["DFT in VASP at 0 K, in small ordered cells, from structures that the learned potential PET-MAD proposed. Each functional has its own relaxations, but for HSE06, which is on the r²SCAN+rVV10 structures. For such cells it has no check against measurements."], "members": [{"member": "3 and 1", "r²SCAN+rVV10": 36.7, "PBEsol": 31.1, "LDA": 36.6, "HSE06": 37.1}, {"member": "1 and 1", "r²SCAN+rVV10": 70.4, "PBEsol": 61.4, "LDA": 69.3, "HSE06": 60.1}, {"member": "2 and 2", "r²SCAN+rVV10": 43.9, "PBEsol": 37.7, "LDA": 44.1, "HSE06": 39.2}, {"member": "1 and 3", "r²SCAN+rVV10": 40.8, "PBEsol": 35.9, "LDA": 40.5, "HSE06": 37.2}], "agreement": {"margin": 1.5, "all methods": {"on_each_member's_sign": {"agree": 4, "disagree": 0}, "on_each_pair's_order": {"agree": 5, "disagree": 0, "too_close_to_tell": 1}}, "PBEsol against r²SCAN+rVV10": {"on_each_member's_sign": {"agree": 4, "disagree": 0}, "on_each_pair's_order": {"agree": 6, "disagree": 0}, "mean_difference": -6.43, "mean_absolute_difference_as_percent_of_the_mean_size": 13.4, "mean_absolute_difference_in_changes_between_members_as_percent_of_their_mean_size": 12.4}, "LDA against r²SCAN+rVV10": {"on_each_member's_sign": {"agree": 4, "disagree": 0}, "on_each_pair's_order": {"agree": 6, "disagree": 0}, "mean_difference": -0.325, "mean_absolute_difference_as_percent_of_the_mean_size": 0.9, "mean_absolute_difference_in_changes_between_members_as_percent_of_their_mean_size": 3.9}, "HSE06 against r²SCAN+rVV10": {"on_each_member's_sign": {"agree": 4, "disagree": 0}, "on_each_pair's_order": {"agree": 5, "disagree": 0, "too_close_to_tell": 1}, "mean_difference": -4.55, "mean_absolute_difference_as_percent_of_the_mean_size": 9.9, "mean_absolute_difference_in_changes_between_members_as_percent_of_their_mean_size": 31.9}}}]}